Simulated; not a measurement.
{"formula": "Mn3AlB4", "space_group": "Pmmm", "property": "magnetic ground state among collinear orders", "method": {"name": "r²SCAN", "program": "dft", "known_error": "On metals of V to Ni other than oxides and halides in our tests, it told rightly whether a magnet has a net moment or is an antiferromagnet in 82 of 96, made strong magnets' net moments 14% too large on average, and gave moments to 13 of 22 that have no magnetic order. Its competing phases and elements may have used one too. Put on one zero, their energies agreed within 0.13 meV per atom in nine of ten, but about one magnetic run in fifty ended in another state."}, "notes": ["The moments are spins alone, and a site's is that within a sphere whose radius is about 0.4 of its atom's shortest bond.", "A label such as Mn1 counts that element's sites, in the structure's order.", "r²SCAN can give a metal moments that are too large, or that the real one lacks, and can choose the wrong order."], "caution": "Some of these results are doubtful; see the notes after them.", "structure": {"cell": {"a": 2.95, "b": 2.976, "c": 8.13}, "sites": [["Mn", "1a", 0, 0, 0], ["Mn", "2r", 0, 0.5, 0.3017], ["Al", "1d", 0.5, 0, 0.5], ["B", "2s", 0.5, 0, 0.2197], ["B", "2t", 0.5, 0.5, 0.1074]], "relaxed_in": "r²SCAN", "starting_structure": "a guess, made by putting other elements into another crystal's structure, and relaxing or resizing it with learned potentials"}, "values": {"magnetic_order": "antiferromagnetic", "kind_of_order_is_decided_in_this_method": true, "net_moment_μB_per_formula_unit": 0.0, "site_moments_μB": {"Mn1": [2.58, -2.58], "Mn2": [2.42, -2.42]}, "list_of_orders": [{"order": "the ground state's order (spins opposed in none of the Mn1–Mn2 pairs at 2.84 Å, none of the Mn1–Mn1 pairs at 2.94 Å, all at 2.98 Å and none of the Mn2–Mn2 pairs at 3.28 Å)", "energy_meV_per_magnetic_atom": -159}, {"order": "spins opposed in none of the Mn1–Mn2 pairs at 2.84 Å, none of the Mn1–Mn1 pairs at 2.94 Å, all at 2.98 Å and all of the Mn2–Mn2 pairs at 3.28 Å", "energy_meV_per_magnetic_atom": -115}, {"order": "spins opposed in all of the Mn1–Mn2 pairs at 2.84 Å, none of the Mn1–Mn1 pairs at 2.94 Å, all at 2.98 Å and none of the Mn2–Mn2 pairs at 3.28 Å", "energy_meV_per_magnetic_atom": -42}, {"order": "parallel spins", "energy_meV_per_magnetic_atom": 0}]}, "ground_state": {"method": "r²SCAN", "program": "dft", "energy_above_hull_meV_per_atom": 0}, "notes_on_the_results": {"notes": ["By their coarse meshes of k-points, the list's energies can be several meV off.", "Spins are parallel out to 2.87 Å, and opposed in all of the Mn1–Mn1 pairs at 2.95 Å and in all of the Mn2–Mn2 pairs at 2.95 Å. The spins form alternating (100) layers, 2.9 Å apart.", "This is the lowest state found from 23 collinear starts. The list's distances and energies, per Mn, are from rougher runs with fewer k-points, on the structure relaxed from parallel spins. With the two compared states relaxed and with the full k-points, this state lies 167 meV per Mn below parallel spins. The list leaves out further states, from −16.5 up."]}}